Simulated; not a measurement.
{"what": "One Ar atom of 75 eV hits a rearranged form of amorphous SiO₂ with F, along the normal, as an ion from a plasma would", "aimed_at": "a point 0.1 Å from the middle of the widest gap between the top atoms", "series": "Other records change one of the energy, the projectile, the angle, the aim and the surface.", "method": "Born–Oppenheimer dynamics on r²SCAN forces from plane-wave PAW DFT in VASP, at a cutoff of 400 eV, with the PAW files O_GW_new, Si_GW, H_GW, F_GW_new and Ar_GW, the Γ point, Gaussian smearing of 0.08 eV and no dipole correction. Our script moved the atoms by velocity Verlet, with a varying time step. The slab was relaxed in r²SCAN, to forces of 0.12 eV/Å, and starts at rest, with no thermal or zero-point motion. The Ar arrives as a neutral atom with 75 eV far from the surface, and stands for an ion that has been neutralised on its way in. The atoms at the slab's back are on weak springs, with friction and a mass of at least 16 daltons, so that they take up the shock as a deep solid would. Atoms over 6.8 Å to the side of the first contact have a weaker friction, which takes up what would have spread sideways, unless the projectile has touched them or they're off their sites. Spin-polarised states are tried as atoms come loose. They're also tried every 70 steps while a bond is broken. From 243 fs on, up to 32 more trials come every four steps while a recoil of B, C, N, O, S, Se, Mo or W that has been torn from its bonds has no moment, or has come back with a high spin (when a lower one is tried), and up to 20 of them every ten steps while a bond is broken and there's no spin. A torn recoil counts as loose. If a trial's state is lower, and the atom or group that gains the moment is loose, that gets the difference back as motion, having been pulled back by too high a state. Otherwise the difference is lost. Whatever comes clear of the slab is taken out of the cell, and its energy is corrected for the rest of its way by calculating it and the slab apart. The run ends 60 fs after the last atom had 1 eV or was on its way out, or at a limit of time or steps. It goes on for up to 510 fs after the hardest collision while a halogen, or a projectile heavier than He, is driven in and most of the energy is potential, since it may then rebound. If a bond has changed, an atom other than H is over 2 Å from its place, or the slab has gained or lost an atom, it's then relaxed with its back held, which is a sudden quench.", "surface": "The slab was cut from a glass that the learned potential PET-MAD-S 1.6 quenched from the melt, and that r²SCAN+rVV10 relaxed to zero stress. Its lower part is held, and the cut bonds there are capped with H or OH. That potential chose which silanols to condense, and annealed the top, and r²SCAN+rVV10 then chose among several forms. F took the place of every silanol's OH, and one Si bears two. This is one patch of 1.5 nm² of one glass, whose sites differ from each other and from other patches'. It has strained small rings, and hollows about 5 Å deep. Its highest filled level lies at its back. All that, and any count in its name, describes the surface as it was first made. A further search with nothing added, on learned potentials and then in DFT, found a rearranged form, which is the start here. Its energy against the first, in eV a cell, is -1.61 in r²SCAN+rVV10, -1.81 in RPBE and -1.60 in rev-vdW-DF2. Back bonds broken: 3 Si–O. New ones: 3 Si–O. A real surface needn't have this form. For this impact it was repeated sideways, to 2 times the area. The cell is Si₅₈O₁₀₈F₁₂H₁₂, over 290 Å², and 10.7 Å thick. Here only 38 atoms count as its back, and the rest are free.", "known_errors": "This is one trajectory, and no yield or mean. The first collision changes smoothly with the aim and the energy, but what leaves and what damage stays can change wholly with a shift of a few tenths of an Å, as a real surface's vibrations would bring. The surface is undamaged, where one under a plasma is soon disordered. The electrons stay in their ground state, so an ion's neutralisation energy and any heating of the electrons are left out. Along the part of its path that lies no more than 1 Å outside the slab, Lindhard and Scharff's formula puts the projectile's loss to them at 5.3 eV (7% of its energy), which is only a rough guide for so slow an atom, and ignores the slab's gap, which should lessen it. The usual cells' sizes and frictions were tested with the learned potential NEP89 and a ZBL repulsion, on 780 impacts of Ar at 25 to 75 eV on 13 surfaces, against cells of about 800 to 1,500 atoms, which for the amorphous ones were wider but no deeper. The projectile's fate was the same in 97%, and the energy that it kept differed by a mean 0.4% of the impact's. Where either cell lost an atom off its top, both lost as many in about 70%. The counts of broken bonds differed by 28% of their mean. This sort of impact hasn't been checked against measurements.", "depths": "Depths count down from the host's top, which is the highest atom of its own elements in the slab at rest, outside any loose molecule, and are negative above that. Bonds are judged by distance.", "first_atoms_near_the_line_of_flight_in_r²SCAN": [{"atom": "F", "depth_Å": 0.51, "off_the_line_by_Å": 1.84, "bonded_to": "1 Si", "its_shortest_bond_Å": 1.58, "Bader_charge_e": -0.83}, {"atom": "O", "depth_Å": 1.22, "off_the_line_by_Å": 1.56, "bonded_to": "2 Si", "its_shortest_bond_Å": 1.61, "Bader_charge_e": -1.6}, {"atom": "Si", "depth_Å": 1.35, "off_the_line_by_Å": 1.93, "bonded_to": "3 O and 1 F", "its_shortest_bond_Å": 1.58, "Bader_charge_e": 3.24}, {"atom": "O", "depth_Å": 3.6, "off_the_line_by_Å": 1.29, "bonded_to": "2 Si", "its_shortest_bond_Å": 1.62, "Bader_charge_e": -1.62}], "outcome_in_r²SCAN": "The Ar goes right through the slab, and keeps 4.83 eV (6.4% of its energy). Nothing else leaves within 332 fs. The impact reaches the slab's back, so the slab wasn't relaxed.", "the_trajectory_in_r²SCAN": {"fs": 332, "steps": 203, "its_closest_approaches_Å": {"F": 1.94, "H": 2.95, "O": 1.58, "Si": 1.64}, "falls_to_a_lower_electronic_state": ["0.64 eV at 60 fs"], "what_came_clear": [{"what": "Ar", "through": "the back", "clear_after_fs": 192, "kinetic_energy_far_away_eV": 4.83, "degrees_from_the_normal": 67, "turned_by_degrees": 67, "cost_of_the_rest_of_its_way_when_taken_out_eV": 0.04}], "greatest_kinetic_energy_of_one_of_the_slab's_atoms_eV": {"O": {"in_the_trajectory": 8.91, "from_a_head-on_collision_of_two_free_atoms": 61.26}, "Si": {"in_the_trajectory": 2.58, "from_a_head-on_collision_of_two_free_atoms": 72.72}, "F": {"in_the_trajectory": 1.27, "from_a_head-on_collision_of_two_free_atoms": 65.53}}, "where_the_energy_is_at_the_end_eV": {"the_motion_of_all_that_left": 4.83, "the_motion_of_all_that_stayed": 13.67, "potential_energy": 20.5, "taken_up_by_friction": 36.14, "lost_in_changes_of_electronic_state": 0.64, "lost_by_the_total's_error": -0.78}, "some_steps": {"columns": ["fs", "the projectile's depth, Å", "its kinetic energy, eV", "its nearest atom, Å", "the slab's kinetic energy, eV", "the potential energy, eV"], "rows": [[0.7, -2.16, 75.02, "F 3.25", 0.0, -0.02], [4.1, -1.51, 74.92, "F 2.74", 0.0, 0.08], [7.5, -0.86, 74.16, "F 2.30", 0.01, 0.84], [11.0, -0.22, 71.23, "F 2.01", 0.12, 3.66], [14.5, 0.43, 66.17, "O 1.83", 1.08, 7.77], [18.2, 1.07, 64.03, "O 1.84", 3.76, 7.22], [21.9, 1.71, 64.52, "O 2.18", 5.54, 4.92], [25.6, 2.34, 61.49, "O 1.89", 5.52, 7.98], [34.6, 3.68, 39.47, "O 1.58", 13.18, 22.4], [38.5, 4.16, 35.41, "Si 1.76", 18.33, 21.28], [66.5, 6.95, 13.0, "O 1.60", 21.02, 39.78], [138.7, 8.33, 4.77, "O 3.00", 20.29, 32.25], [192.4, 9.38, 4.86, "H 3.75", 17.43, 29.3], [233.1, null, null, null, 17.38, 23.53], [316.9, null, null, null, 13.25, 21.98]]}}, "the_hardest_collision": {"about": "The step with the greatest force on the projectile, before anything had left. Its potential energy counts from the slab at rest and the projectile far away, and is a single point in each method on r²SCAN's structures.", "fs": 34.6, "depth_Å": 3.68, "nearest_atom": "O", "distance_Å": 1.58, "r²SCAN_force_eV_per_Å": 35.4, "the_projectile's_kinetic_energy_eV": 39.47, "potential_energy_eV": {"r²SCAN": 22.4, "r²SCAN+rVV10": 22.16, "PBEsol": 21.08, "RPBE": 22.68}, "the_methods'_spread": "1.60 eV, which is 2% of the impact's energy"}, "starting_structure": {"about": "36 atoms at and beneath the first contact, relaxed in r²SCAN. All places are in Cartesian Å, with x and y from the aim, and z from the host's top. The line of flight crosses x = y = 0 at z = -0.43.", "cell": [[11.864, 12.041, 0.0], [-12.232, 12.041, 0.0], [0.0, 0.0, 24.7]], "r²SCAN_gap_on_these_k-points_eV": 6.52, "atoms": ["F -3.47 -3.41 0.84", "F 4.38 -0.66 0.21", "F 0.69 4.68 0.00", "Si -4.07 -2.71 -0.43", "F -0.52 -1.76 -0.51", "O -3.09 -1.49 -0.82", "O 2.31 3.04 -1.17", "O -1.46 0.58 -1.22", "O 4.26 -2.74 -1.27", "Si 0.91 3.88 -1.33", "Si -1.64 -1.02 -1.35", "Si 3.90 2.93 -1.49", "O -0.38 2.92 -1.55", "O 4.41 1.49 -2.00", "Si -1.22 1.77 -2.29", "O 0.96 4.95 -2.56", "O -2.67 2.32 -2.78", "O -1.50 -1.39 -2.91", "O 2.97 -4.13 -3.13", "O 0.83 -2.51 -3.39", "O -0.38 1.24 -3.60", "Si -3.98 2.33 -3.73", "O 2.16 0.36 -3.85", "O 1.62 2.88 -3.90", "Si -0.59 -2.09 -4.04", "Si 1.39 4.47 -4.05", "Si 2.20 -3.07 -4.07", "O 4.83 0.20 -4.27", "O 3.32 -1.94 -4.32", "Si 1.05 1.44 -4.33", "O -1.47 -3.37 -4.56", "Si 3.37 -0.37 -4.67", "O -3.58 1.78 -5.20", "O -0.40 -1.09 -5.33", "O 0.97 1.39 -5.97", "Si -1.46 -0.90 -6.58"]}, "run_times": ["r²SCAN relaxation in VASP, 2 runs (190 atoms): 3,731 to 4,796 s each on 32 vCPUs (AMD EPYC, Intel Xeon).", "single points of a free atom or molecule in VASP, in several spin states (r²SCAN) (1 atoms): 32 s on 16 vCPUs (AMD EPYC).", "a leg of a r²SCAN trajectory in VASP, 10 runs (191 atoms): 7,031 to 17,454 s each on 32 vCPUs (AMD EPYC, Intel Xeon).", "single points in VASP (r²SCAN, r²SCAN+rVV10, PBEsol, RPBE), 2 runs (190 to 191 atoms): 752 to 1,447 s each on 32 vCPUs (AMD EPYC, Intel Xeon).", "single points of a free atom or molecule in VASP, in several spin states (r²SCAN, r²SCAN+rVV10, PBEsol, RPBE) (1 atoms): 54 s on 16 vCPUs (AMD EPYC).", "r²SCAN single point in VASP, with Bader's charges by critic2 (190 atoms): 680 s on 32 vCPUs (AMD EPYC)."]}